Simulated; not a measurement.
{"formula": "Ga2P3O9F3", "space_group": "P6_3/m", "property": "lattice thermal conductivity", "of": {"temperature_K": 300}, "method": {"name": "the phonons' Boltzmann equation with three-phonon, four-phonon and isotope scattering, and wave-like tunnelling between branches, on forces from r²SCAN", "program": "The DFT code, and phono3py 4.13, with our own scripts for the force constants, the four-phonon rates and the isotopes' scattering", "known_error": "In our test of r²SCAN near 300 K on 44 crystals that are bonded in three dimensions, it lay typically 13% above single crystals' measured values and 50% above polycrystals', and one in ten was off by a factor of 2. Our first tests had four-phonon rates from the quartic constants alone. With this record's method, on r²SCAN's or r²SCAN+rVV10's forces from the DFT code, 68 crystals' conductivities near 300 K lay a median of 12% above their measured values, and missed them by a factor of 1.3 on average. Most of those have no molecular ion."}, "notes": ["The crystal is taken as perfectly ordered, and any mixing of its elements on one kind of site, as in a solid solution, would usually lower the conductivity, and greatly if their masses differ widely.", "The conductivity is a mean over directions, for the perfect lattice as it is at 0 K, whether or not that survives to this temperature.", "The force constants were fitted to the forces in 44 randomly displaced supercells, with Born charges found by perturbation theory with r²SCAN.", "The strongest bonds set the cubic forces' share, which says little of a loosely held atom.", "The carriers' medians are weighted by the heat that each mode carries, and that of the free path needn't be the product of the other two. These medians follow whichever modes still carry the heat, so more scattering can raise them.", "The carriers' speed along a direction is only its part that way, and the figures that name no direction are of the mean.", "Branches are counted from the lowest at each wavevector.", "The phonons' mesh has 175 wavevectors, and a listed mode's share of the heat is that of all its equivalent wavevectors together. The modes nearest Γ also stand for the longer waves that the mesh misses, so their shares, and those of the lowest frequencies, depend on the mesh.", "Tunnelling between branches is in the conductivity, and is left out of the shares of the heat and of the medians.", "An element's sites are numbered in the order in which the structure lists them.", "Wavevectors q are in the reciprocal axes of the conventional cell.", "The remaining notes are on the crystal's structure and ground state.", "The gap in r²SCAN is typically 20 to 30% too narrow, by our tests."], "structure": {"cell": {"a": 8.246, "c": 7.247}, "sites": [["Ga", "4f", "1/3", "2/3", 0.0495], ["P", "6h", 0.3742, 0.0435, 0.25], ["O", "6h", 0.1381, 0.5226, 0.25], ["O", "12i", 0.1533, 0.7039, 0.5744], ["F", "6h", 0.0253, 0.1893, 0.25]], "relaxed_in": "r²SCAN", "starting_structure": "a guess, made by putting other elements into another crystal's structure, and relaxing or resizing it with learned potentials"}, "values": {"conductivity_W_per_m_K": 2.0, "conductivity_by_axis_W_per_m_K": {"a": 1.4, "b": 1.4, "c": 3.3}, "isotopically_pure_conductivity_W_per_m_K": 2.0, "conductivity_in_100_nm_grains_W_per_m_K": 1.7, "conductivity_by_axis_within_one_100_nm_grain_W_per_m_K": {"a": 1.2, "b": 1.2, "c": 2.6}, "frequency_below_which_heat_is_carried_in_100_nm_grains_cm-1": {"50%": 53, "90%": 242}, "percent_of_heat_by_the_lowest_three_branches_in_100_nm_grains": 58, "lattice_thermal_diffusivity_mm2_per_s": 0.93, "isochoric_heat_capacity_MJ_per_m3_K": 2.16, "heat_carriers": {"median_free_path_nm": 14, "median_speed_km_per_s": 2.7, "median_lifetime_ps": 5.1, "percent_of_heat_capacity_that_carries_half_the_heat": 0.72}, "heat_carriers_along_the_best_direction": {"median_speed_km_per_s": 2.4, "median_lifetime_ps": 4.2, "percent_of_heat_capacity_that_carries_half_the_heat": 0.61}, "heat_carriers_along_the_worst_direction": {"median_speed_km_per_s": 1.9, "median_lifetime_ps": 5.4, "percent_of_heat_capacity_that_carries_half_the_heat": 0.34}, "frequency_below_which_heat_is_carried_cm-1": {"50%": 50, "90%": 214}, "percent_of_heat_by_frequency_cm-1": {"0 to 50": 49, "50 to 100": 30, "100 to 150": 7, "150 to 200": 3, "200 to 250": 3, "250 to 300": 2, "300 to 350": 2, "over 350": 4}, "percent_of_heat_by_branch": {"1": 19, "2": 21, "3": 25, "4": 3, "5": 4, "6": 1, "7 to 102": 27}, "modes_that_carry_the_most_heat": [{"branch": 3, "at": "q = (0, 0, 1/7)", "equivalent_wavevectors": 2, "frequency_cm-1": 44, "speed_km_per_s": 6.5, "lifetime_ps": 26, "percent_of_heat": 10.3}, {"branch": 3, "at": "q = (1/5, 0, 1/7)", "equivalent_wavevectors": 12, "frequency_cm-1": 51, "speed_km_per_s": 5.0, "lifetime_ps": 5.5, "percent_of_heat": 8.6}, {"branch": 2, "at": "q = (1/5, 0, 1/7)", "equivalent_wavevectors": 12, "frequency_cm-1": 38, "speed_km_per_s": 2.9, "lifetime_ps": 11, "percent_of_heat": 5.5}, {"branch": 2, "at": "q = (1/5, 0, 0)", "equivalent_wavevectors": 6, "frequency_cm-1": 30, "speed_km_per_s": 3.0, "lifetime_ps": 15, "percent_of_heat": 5.5}, {"branch": 1, "at": "q = (1/5, 0, 1/7)", "equivalent_wavevectors": 12, "frequency_cm-1": 33, "speed_km_per_s": 2.8, "lifetime_ps": 9.9, "percent_of_heat": 4.8}, {"branch": 1, "at": "q = (1/5, 0, 0)", "equivalent_wavevectors": 6, "frequency_cm-1": 22, "speed_km_per_s": 2.2, "lifetime_ps": 19, "percent_of_heat": 3.7}, {"branch": 3, "at": "q = (1/5, 0, 0)", "equivalent_wavevectors": 6, "frequency_cm-1": 39, "speed_km_per_s": 3.5, "lifetime_ps": 6.6, "percent_of_heat": 3.2}, {"branch": 2, "at": "q = (1/5, 1/5, 1/7)", "equivalent_wavevectors": 12, "frequency_cm-1": 50, "speed_km_per_s": 3.0, "lifetime_ps": 5.1, "percent_of_heat": 2.3}], "heat_capacity_weighted_anharmonic_linewidth_percent_of_frequency": 2.8, "cubic_forces_at_classical_thermal_displacements_percent_of_harmonic": 13, "four_phonon_percent_of_heat_carrying_phonons_scattering": 11, "tunnelling_percent_of_conductivity": 17}, "ground_state": {"method": "r²SCAN", "program": "dft", "energy_above_hull_meV_per_atom": 0, "magnetic_order": "none"}, "notes_on_the_results": {"notes": ["The isotopes' scattering is by Tamura's formula, with each atom's density of modes from our own sum over 9,803 wavevectors, in place of phono3py's widths.", "The four-phonon rates are our own sum of the golden rule. Beside the quartic constants, their amplitude has the cubic ones in second order, which cancel much of the quartic term where stiff bonds swing.", "Resonances, which the three-phonon rates already count, are subtracted from the four-phonon ones, and a rate that then falls below zero is set to zero.", "The conductivity would be 11% higher without four-phonon scattering, and 1% lower in the relaxation-time approximation.", "Our own correction for the longest sound waves, which phono3py's mesh samples poorly, gives 13% of the conductivity.", "The grains' walls are taken to scatter every phonon. The conductivity in grains includes 0.35 W/(m K) of tunnelling, which was calculated again with the walls' scattering added to the modes' widths. The values by axis within one grain include tunnelling.", "Tunnelling isn't calculated again for the mean values without four-phonon scattering and with one isotope of each element, but is held at 0.35 W/(m K).", "By the fitted force constants, the lowest optical mode at Γ is 70 cm⁻¹, with 33% of its kinetic energy on Ga, 33% on F and 28% on O (28% on O2); and the lowest mode of the waves that double the cell, at M, is 41 cm⁻¹, moving the atoms mostly along c, with 33% of its kinetic energy on Ga, 30% on O (22% on O2), 20% on F and 17% on P. A mode can be low because its atoms are heavy, so these shares needn't show which atom is held most loosely.", "A separate calculation of its harmonic spectrum, by frozen waves, found no imaginary mode at its own wavevectors."]}, "run_times": {"this_property": ["Drawing of randomly displaced supercells: 3 s on 4 vCPUs (AMD EPYC).", "r²SCAN single point, 48 runs: from 11 s (102 atoms, 2 k-points) to 73 s (170 atoms, 2×2×2 k-mesh) on 16 vCPUs (AMD EPYC), summing to 17 min.", "r²SCAN DFPT permittivity and Born charges with their ground state (34 atoms, 36 k-points, further k-points of its own for the field's response): 21 s on 16 vCPUs (AMD EPYC).", "phono3py and our own script, phonon Boltzmann transport with three-phonon scattering and randomly sampled four-phonon processes, after a fit of force constants to given forces (34 atoms, 175 three-phonon q-points): 15 min on 16 vCPUs (AMD EPYC).", "Together these used 8.5 vCPU-hours."]}}